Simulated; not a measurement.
{"material": "P6₃/mmc Pt₂B(0001) on P-62m SrAs(10-10)", "family": "metals on semiconductors and insulators", "design": {"substrate": "SrAs", "film": "Pt2B", "fit": 1}, "method": "One abrupt interface between two stoichiometric slabs in vacuum, at 0 K, with the film strained to the substrate. Each crystal was relaxed beforehand in r²SCAN+rVV10 in VASP. The learned potential PET-MAD ranked its faces and endings, and with D3 chose the arrangement, and but for a ferromagnet set the film's thinning and inner displacements and each slab's far face, which DFT holds as they are. r²SCAN+rVV10 in our DFT code (PAW, 480 eV, dipole correction) relaxed up to 6 Å on each side of the interface, and the same atoms of each slab alone, for up to three pairs of endings. The values are those of the pair with the highest work of separation less what its two cuts cost in the potential. Band edges are those of the unstrained bulk crystals in HSE06, plus any spin–orbit shift from r²SCAN in VASP, lined up by the atoms' potentials in each slab's middle, and followed to the interface along any field there.", "check_against_measurements": {"summary": "The barriers were compared with published measurements on 249 pairs, whatever face was measured and with a pair's two barriers related by its measured gap, and were 0.45 eV off for electrons and 0.53 for holes (root mean square), with the largest misses on wide gaps. Their differences between two substrates under one metal beat predicting none, though for electrons only narrowly without the gaps of over 5 eV, but those between two metals on one substrate didn't: they were 0.44 eV off against 0.38, though 70% of those measured at 0.2 eV or more had the right sign. The works were compared with those of 62 pairs, mostly from liquid drops on ceramics or glass and then raised by 28% (the median by which the solid metals' calculated surface energies exceed their liquids' measured surface tensions), and were 0.76 J/m² too high on average, most of all on nitrides, SiC and diamond, and their differences were worse than predicting none (1.04 against 0.54 J/m²). The dipole is unchecked. Where two metals' barriers were calculated to differ by 0.65 eV or more, the measured difference was typically a third of that, so a ranking of metals is the calculation's, and may not hold in real contacts. The 25 electron barriers that were calculated at 0.6 eV or less, with 1.5 eV or more for holes, were 0.5 eV too low on average. About a fifth of the library was added after this comparison: most of its magnets, ordered alloys and semimetals, every crystal of over 24 atoms, and those with Pr, Nd or a noble gas. Eleven electron barriers with those metals, seven of them Cr's, were then 0.77 eV off, or 0.43 without Cr on BN, which was 2.2 eV too low. Three more were stopped unfinished.", "properties": {"electron barrier": {"bar": "missed, with an error in a change of substrate of 0.63 eV, against a bar of 0.40 and 1.31 for predicting no change", "least_change_taken_as_resolved": "0.65 eV"}, "hole barrier": {"bar": "missed, with an error in a change of substrate of 0.80 eV, against a bar of 0.40 and 1.71 for predicting no change", "least_change_taken_as_resolved": "0.8 eV"}}, "failed": {"a barrier's change between two metals on one substrate": "an error of 0.44 eV, against a bar of 0.40 and 0.38 for predicting no change", "work of separation": "an error in a change of 1.04 J/m², against a bar of 0.45 and 0.54 for predicting no change"}}, "known_limit": "Against measurements of liquid metals on crystals with a gap, this method's works of separation did worse than predicting no change. They are those of ideal, clean faces, and can be many times the measured ones, above all on diamond, SiC and nitrides.", "warnings": ["Nothing tests whether the two crystals would react, or whether this interface could be grown. Other faces, endings or oxygen contents can give very different values."], "caution": "Some of these results are doubtful; see the notes after them.", "substrate": {"formula": "SrAs", "space_group": "P-62m", "lattice_lengths_A": [8.263, 8.263, 6.242], "face": "(10-10)", "cells_in_the_ending": 1, "outer_planes_before_relaxing": "SrAs₂, Sr at 0.3 Å, Sr₂As₂ at 2.5 Å", "hse06_gap_eV": 0.57, "spin_orbit_coupling_included": true, "bare_ionisation_energy_eV": 3.26, "bare_electron_affinity_eV": 2.69}, "film": {"formula": "Pt2B", "space_group": "P6_3/mmc", "lattice_lengths_A": [2.923, 2.923, 10.326], "face": "(0001)", "cells_in_the_ending": 1, "outer_planes_before_relaxing": "Pt, B at 1.4 Å, Pt at 2.8 Å", "bare_work_function_eV": 5.42}, "fit": "14 cells of Pt₂B(0001) on 2 of SrAs(10-10), with [10-10] along [1-213], in 103.2 Å² and 222 atoms; the film is strained by +2.5% and −2.9% in the plane and +0.3% along its normal", "values": {"electron_barrier_eV": 0.04, "hole_barrier_eV": 0.53, "work_of_separation_J_per_m2": 2.33, "shortest_distance_across_A": 2.49, "interface_dipole_eV": 2.68}, "standard_errors": {"electron_barrier_eV": 0.2, "hole_barrier_eV": 0.2}, "definitions": {"electron_barrier_eV": "The substrate's conduction edge less the Fermi level.", "hole_barrier_eV": "The Fermi level less the substrate's valence edge.", "work_of_separation_J_per_m2": "The energy to part the interface into two relaxed slabs, with the film still strained.", "shortest_distance_across_A": "The shortest distance between an atom of the substrate and one of the film.", "interface_dipole_eV": "How far joining raises the film's levels against the substrate's, from where a common vacuum level puts them.", "standard_errors": "Rough allowances for tied endings, a field in a slab or charge in r²SCAN's bands. They aren't statistical, and leave out the method's own error."}, "search": ["the learned potential PET-MAD, with D3's dispersion, relaxed 32 placings, and has a work of separation of 2.02 J/m² for this one", "SrAs ends, before relaxing and in one cell of its face, in SrAs₂, Sr at 0.3 Å, Sr₂As₂ at 2.5 Å", "Pt₂B ends, before relaxing and in one cell of its face, in Pt, B at 1.4 Å, Pt at 2.8 Å"], "other_endings": [], "bonding": "shortest distance across 2.49 Å (Pt–As, the film's atom first); contacts within 1.17 times their covalent radii and 0.7 Å of both atoms' shortest: Pt–As 5.8 per nm² at 2.49–2.67 Å, Pt–Sr 11.6 per nm² at 2.86–3.51 Å", "structure": {"cell_A": [[6.242, 8.263, 0.0], [-6.242, 8.263, 0.0], [0.0, 0.0, 56.0]], "symbols": "Sr As As Sr Sr Sr As As Sr As As Sr Sr As As Sr Sr Sr As As Sr As As Sr Sr As As Sr Sr Sr As As Sr As As Sr Sr As As Sr Sr Sr As As Sr As As Sr Sr As As Sr Sr Sr As As Sr As As Sr Sr As As Sr Sr Sr As As Sr As As Sr Sr As As Sr Sr Sr As As Sr As As Sr Sr As As Sr Sr Sr As As Sr As As Sr Pt B Pt Pt B Pt Pt B Pt Pt B Pt Pt B Pt Pt B Pt Pt B Pt Pt B Pt Pt B Pt Pt B Pt Pt B Pt Pt B Pt Pt B Pt Pt B Pt Pt B Pt Pt B Pt Pt B Pt Pt B Pt Pt B Pt Pt B Pt Pt B Pt Pt B Pt Pt B Pt Pt B Pt Pt B Pt Pt B Pt Pt B Pt Pt B Pt Pt B Pt Pt B Pt Pt B Pt Pt B Pt Pt B Pt Pt B Pt Pt B Pt Pt B Pt Pt B Pt Pt B Pt Pt B Pt Pt B Pt Pt B Pt Pt B Pt", "substrate_atoms": 96, "positions_from_the_learned_potential_A": [[-3.12, 10.59, 7.09], [4.99, 8.29, 7.17], [1.25, 8.29, 7.18], [0.0, 5.6, 7.32], [-0.0, 1.59, 9.53], [3.12, 7.09, 9.47], [-1.86, 12.41, 9.37], [1.87, 4.14, 9.37], [-0.0, 5.41, 11.68], [-1.28, 8.26, 11.85], [-4.97, 8.26, 11.85], [-3.12, 10.93, 12.0], [3.12, 6.8, 14.08], [-1.28, 12.39, 14.23], [1.28, 4.13, 14.23], [-0.0, 1.28, 14.4], [-0.0, 5.7, 16.62], [-3.12, 11.2, 16.62], [-1.88, 8.26, 16.62], [-4.37, 8.26, 16.62], [0.0, 1.28, 18.84], [-1.28, 12.39, 19.0], [1.28, 4.13, 19.0], [3.12, 6.8, 19.16], [-3.12, 10.93, 21.23], [4.97, 8.26, 21.39], [1.28, 8.26, 21.39], [0.0, 5.41, 21.55], [0.0, 1.57, 23.77], [3.12, 7.06, 23.77], [-1.88, 12.39, 23.77], [1.88, 4.13, 23.77], [-0.0, 5.41, 25.99], [-1.28, 8.26, 26.16], [-4.97, 8.26, 26.16], [-3.12, 10.93, 26.31], [3.12, 6.8, 28.39], [-1.28, 12.39, 28.54], [1.28, 4.13, 28.54], [0.0, 1.28, 28.71], [-0.01, 5.66, 30.95], [-3.12, 11.17, 31.02], [-1.85, 8.27, 30.86], [-4.37, 8.28, 30.86], [0.01, 1.12, 33.13], [-1.21, 12.42, 33.28], [1.2, 4.15, 33.53], [3.15, 6.82, 33.23], [3.12, 10.59, 7.09], [-1.25, 8.29, 7.17], [-5.0, 8.29, 7.18], [0.0, 13.87, 7.32], [-0.0, 9.85, 9.53], [-3.12, 7.09, 9.47], [-1.86, 4.14, 9.37], [1.87, 12.41, 9.37], [-0.0, 13.68, 11.68], [4.97, 8.26, 11.85], [1.28, 8.26, 11.85], [3.12, 10.93, 12.0], [-3.12, 6.8, 14.08], [-1.28, 4.13, 14.23], [1.28, 12.39, 14.23], [-0.0, 9.54, 14.4], [0.0, 13.96, 16.62], [3.12, 11.2, 16.62], [4.37, 8.26, 16.62], [1.88, 8.26, 16.62], [-0.0, 9.54, 18.84], [-1.28, 4.13, 19.0], [1.28, 12.39, 19.0], [-3.12, 6.8, 19.16], [3.12, 10.93, 21.23], [-1.28, 8.26, 21.39], [-4.97, 8.26, 21.39], [-0.0, 13.68, 21.55], [0.0, 9.83, 23.77], [-3.12, 7.06, 23.77], [-1.88, 4.13, 23.77], [1.88, 12.39, 23.77], [0.0, 13.68, 25.99], [4.97, 8.26, 26.16], [1.28, 8.26, 26.16], [3.12, 10.93, 26.31], [-3.12, 6.8, 28.39], [-1.28, 4.13, 28.54], [1.28, 12.39, 28.54], [0.0, 9.54, 28.71], [0.01, 13.97, 30.89], [3.12, 11.14, 30.91], [4.38, 8.27, 30.82], [1.85, 8.26, 30.85], [0.01, 9.46, 33.14], [-1.36, 3.98, 33.32], [1.28, 12.38, 33.51], [-3.12, 6.74, 33.22], [-0.09, 2.07, 48.91], [5.16, 8.97, 47.57], [-0.08, 2.06, 46.11], [5.19, 8.99, 43.74], [-0.06, 2.08, 42.35], [5.19, 8.98, 40.96], [-0.12, 2.06, 38.68], [5.07, 8.87, 37.16], [-0.16, 1.97, 35.96], [0.36, 5.02, 48.91], [-0.64, 3.66, 47.57], [0.37, 5.02, 46.11], [-0.61, 3.67, 43.74], [0.39, 5.03, 42.35], [-0.61, 3.67, 40.96], [0.31, 5.01, 38.56], [-0.63, 3.64, 37.22], [0.46, 5.07, 35.79], [3.03, 6.2, 48.91], [2.04, 4.84, 47.57], [3.04, 6.2, 46.11], [2.07, 4.85, 43.74], [3.06, 6.21, 42.35], [2.06, 4.85, 40.96], [3.01, 6.21, 38.72], [2.03, 4.82, 37.28], [3.02, 6.2, 36.02], [3.48, 9.15, 48.91], [2.49, 7.79, 47.57], [3.49, 9.15, 46.11], [2.51, 7.8, 43.74], [3.51, 9.16, 42.35], [2.51, 7.8, 40.96], [3.47, 9.16, 38.6], [2.46, 7.85, 37.22], [3.43, 9.13, 35.74], [-2.32, 3.84, 48.91], [2.93, 10.74, 47.57], [-2.31, 3.84, 46.11], [2.96, 10.76, 43.74], [-2.29, 3.85, 42.35], [2.96, 10.75, 40.96], [-2.39, 3.81, 38.47], [2.92, 10.71, 37.1], [-2.18, 3.9, 35.7], [-1.87, 6.79, 48.91], [-2.87, 5.43, 47.57], [-1.86, 6.79, 46.11], [-2.84, 5.44, 43.74], [-1.84, 6.8, 42.35], [-2.84, 5.44, 40.96], [-1.9, 6.76, 38.65], [-2.91, 5.46, 37.17], [-1.84, 6.81, 35.9], [0.8, 7.97, 48.91], [-0.19, 6.61, 47.57], [0.81, 7.97, 46.11], [-0.16, 6.62, 43.74], [0.83, 7.98, 42.35], [-0.16, 6.62, 40.96], [0.79, 7.97, 38.61], [-0.17, 6.65, 37.22], [0.8, 8.02, 35.79], [1.25, 10.92, 48.91], [0.26, 9.56, 47.57], [1.26, 10.92, 46.11], [0.28, 9.58, 43.74], [1.28, 10.93, 42.35], [0.28, 9.57, 40.96], [1.2, 10.86, 38.51], [0.17, 9.55, 37.13], [1.24, 10.98, 35.73], [1.7, 13.88, 48.91], [0.7, 12.51, 47.57], [1.7, 13.87, 46.11], [0.73, 12.53, 43.74], [1.73, 13.88, 42.35], [0.73, 12.53, 40.96], [1.63, 13.82, 38.53], [0.59, 12.48, 37.2], [1.64, 13.77, 35.74], [-4.1, 8.56, 48.91], [-5.09, 7.2, 47.57], [-4.09, 8.56, 46.11], [-5.07, 7.21, 43.74], [-4.07, 8.57, 42.35], [-5.07, 7.21, 40.96], [-4.14, 8.51, 38.6], [-5.17, 7.13, 37.14], [-4.22, 8.42, 35.76], [-3.66, 11.51, 48.91], [-4.65, 10.15, 47.57], [-3.65, 11.51, 46.11], [-4.62, 10.17, 43.74], [-3.62, 11.52, 42.35], [-4.62, 10.16, 40.96], [-3.73, 11.45, 38.53], [-4.68, 10.05, 37.18], [-3.81, 11.4, 35.69], [-1.43, 9.74, 48.91], [-2.42, 8.38, 47.57], [-1.42, 9.74, 46.11], [-2.39, 8.4, 43.74], [-1.39, 9.75, 42.35], [-2.39, 8.39, 40.96], [-1.47, 9.69, 38.61], [-2.52, 8.34, 37.21], [-1.56, 9.65, 35.82], [-0.98, 12.7, 48.91], [-1.97, 11.33, 47.57], [-0.97, 12.69, 46.11], [-1.95, 11.35, 43.74], [-0.95, 12.7, 42.35], [-1.95, 11.34, 40.96], [-1.08, 12.61, 38.51], [-2.11, 11.24, 37.14], [-1.14, 12.6, 35.75], [-0.53, 15.65, 48.91], [-1.53, 14.29, 47.57], [-0.53, 15.64, 46.11], [-1.5, 14.3, 43.74], [-0.5, 15.65, 42.35], [-1.5, 14.3, 40.96], [-0.54, 15.63, 38.6], [-1.53, 14.29, 37.27], [-0.62, 15.59, 35.75]], "relaxed_positions_A": [[-3.12, 10.59, 7.09], [4.99, 8.29, 7.17], [1.25, 8.29, 7.18], [0.0, 5.6, 7.32], [-0.0, 1.59, 9.53], [3.12, 7.09, 9.47], [-1.86, 12.41, 9.37], [1.87, 4.14, 9.37], [0.0, 5.41, 11.68], [-1.28, 8.26, 11.85], [-4.97, 8.26, 11.85], [-3.12, 10.93, 12.0], [3.12, 6.8, 14.08], [-1.28, 12.39, 14.23], [1.28, 4.13, 14.23], [0.0, 1.28, 14.4], [0.0, 5.7, 16.62], [-3.12, 11.2, 16.62], [-1.88, 8.26, 16.62], [-4.37, 8.26, 16.62], [0.0, 1.28, 18.84], [-1.28, 12.39, 19.0], [1.28, 4.13, 19.0], [3.12, 6.8, 19.16], [-3.12, 10.93, 21.23], [4.97, 8.26, 21.39], [1.28, 8.26, 21.39], [0.0, 5.41, 21.55], [0.0, 1.57, 23.77], [3.12, 7.06, 23.77], [-1.88, 12.39, 23.77], [1.88, 4.13, 23.77], [0.0, 5.41, 25.99], [-1.28, 8.26, 26.16], [-4.97, 8.26, 26.16], [-3.12, 10.93, 26.31], [3.12, 6.8, 28.39], [-1.28, 12.39, 28.54], [1.28, 4.13, 28.54], [0.0, 1.28, 28.71], [-0.01, 5.66, 30.97], [-3.11, 11.17, 31.02], [-1.85, 8.27, 30.86], [-4.36, 8.28, 30.85], [0.01, 1.09, 33.14], [-1.22, 12.43, 33.3], [1.19, 4.14, 33.57], [3.17, 6.83, 33.23], [3.12, 10.59, 7.09], [-1.25, 8.29, 7.17], [-5.0, 8.29, 7.18], [0.0, 13.87, 7.32], [-0.0, 9.85, 9.53], [-3.12, 7.09, 9.47], [-1.86, 4.14, 9.37], [1.87, 12.41, 9.37], [0.0, 13.68, 11.68], [4.97, 8.26, 11.85], [1.28, 8.26, 11.85], [3.12, 10.93, 12.0], [-3.12, 6.8, 14.08], [-1.28, 4.13, 14.23], [1.28, 12.39, 14.23], [0.0, 9.54, 14.4], [0.0, 13.96, 16.62], [3.12, 11.2, 16.62], [4.37, 8.26, 16.62], [1.88, 8.26, 16.62], [0.0, 9.54, 18.84], [-1.28, 4.13, 19.0], [1.28, 12.39, 19.0], [-3.12, 6.8, 19.16], [3.12, 10.93, 21.23], [-1.28, 8.26, 21.39], [-4.97, 8.26, 21.39], [0.0, 13.68, 21.55], [0.0, 9.83, 23.77], [-3.12, 7.06, 23.77], [-1.88, 4.13, 23.77], [1.88, 12.39, 23.77], [0.0, 13.68, 25.99], [4.97, 8.26, 26.16], [1.28, 8.26, 26.16], [3.12, 10.93, 26.31], [-3.12, 6.8, 28.39], [-1.28, 4.13, 28.54], [1.28, 12.39, 28.54], [0.0, 9.54, 28.71], [0.01, 13.98, 30.9], [3.13, 11.15, 30.92], [4.37, 8.27, 30.82], [1.85, 8.27, 30.85], [-0.01, 9.46, 33.16], [-1.4, 3.94, 33.35], [1.3, 12.41, 33.57], [-3.1, 6.74, 33.24], [1.36, 1.84, 48.91], [6.61, 8.74, 47.57], [1.37, 1.84, 46.11], [6.64, 8.76, 43.74], [1.4, 1.85, 42.35], [6.64, 8.76, 40.96], [-0.17, 2.06, 38.66], [5.03, 8.92, 37.14], [-0.19, 2.03, 35.94], [1.81, 4.79, 48.91], [0.82, 3.43, 47.57], [1.82, 4.79, 46.11], [0.84, 3.45, 43.74], [1.84, 4.8, 42.35], [0.84, 3.44, 40.96], [0.26, 5.01, 38.56], [-0.71, 3.66, 37.26], [0.39, 5.02, 35.8], [4.49, 5.97, 48.91], [3.49, 4.61, 47.57], [4.49, 5.97, 46.11], [3.52, 4.63, 43.74], [4.52, 5.98, 42.35], [3.52, 4.62, 40.96], [2.93, 6.22, 38.7], [1.97, 4.81, 37.29], [2.94, 6.19, 36.01], [4.93, 8.93, 48.91], [3.94, 7.56, 47.57], [4.94, 8.92, 46.11], [3.96, 7.58, 43.74], [4.96, 8.93, 42.35], [3.96, 7.58, 40.96], [3.43, 9.16, 38.58], [2.41, 7.84, 37.23], [3.34, 9.14, 35.76], [-0.87, 3.61, 48.91], [4.38, 10.52, 47.57], [-0.86, 3.61, 46.11], [4.41, 10.53, 43.74], [-0.83, 3.62, 42.35], [4.41, 10.53, 40.96], [-2.44, 3.82, 38.5], [2.86, 10.74, 37.13], [-2.25, 3.9, 35.73], [-0.42, 6.56, 48.91], [-1.41, 5.2, 47.57], [-0.41, 6.56, 46.11], [-1.39, 5.22, 43.74], [-0.39, 6.57, 42.35], [-1.39, 5.21, 40.96], [-1.96, 6.77, 38.65], [-2.95, 5.46, 37.18], [-1.9, 6.84, 35.91], [2.26, 7.75, 48.91], [1.26, 6.38, 47.57], [2.26, 7.74, 46.11], [1.29, 6.4, 43.74], [2.29, 7.75, 42.35], [1.29, 6.39, 40.96], [0.73, 7.98, 38.6], [-0.24, 6.63, 37.23], [0.73, 8.0, 35.81], [2.7, 10.7, 48.91], [1.71, 9.34, 47.57], [2.71, 10.69, 46.11], [1.74, 9.35, 43.74], [2.73, 10.7, 42.35], [1.73, 9.35, 40.96], [1.16, 10.87, 38.52], [0.15, 9.58, 37.13], [1.18, 11.02, 35.75], [3.15, 13.65, 48.91], [2.15, 12.29, 47.57], [3.16, 13.64, 46.11], [2.18, 12.3, 43.74], [3.18, 13.65, 42.35], [2.18, 12.3, 40.96], [1.59, 13.85, 38.51], [0.55, 12.49, 37.27], [1.57, 13.79, 35.75], [-2.65, 8.34, 48.91], [-3.64, 6.97, 47.57], [-2.64, 8.33, 46.11], [-3.62, 6.99, 43.74], [-2.62, 8.34, 42.35], [-3.62, 6.98, 40.96], [-4.2, 8.52, 38.59], [-5.23, 7.16, 37.15], [-4.28, 8.44, 35.79], [-2.2, 11.29, 48.91], [-3.2, 9.93, 47.57], [-2.19, 11.28, 46.11], [-3.17, 9.94, 43.74], [-2.17, 11.29, 42.35], [-3.17, 9.94, 40.96], [-3.77, 11.44, 38.54], [-4.73, 10.08, 37.19], [-3.79, 11.46, 35.73], [0.03, 9.52, 48.91], [-0.97, 8.15, 47.57], [0.03, 9.51, 46.11], [-0.94, 8.17, 43.74], [0.06, 9.52, 42.35], [-0.94, 8.17, 40.96], [-1.5, 9.7, 38.6], [-2.56, 8.37, 37.22], [-1.6, 9.68, 35.83], [0.47, 12.47, 48.91], [-0.52, 11.11, 47.57], [0.48, 12.46, 46.11], [-0.49, 11.12, 43.74], [0.5, 12.47, 42.35], [-0.5, 11.12, 40.96], [-1.14, 12.65, 38.52], [-2.11, 11.27, 37.17], [-1.15, 12.64, 35.78], [0.92, 15.42, 48.91], [-0.08, 14.06, 47.57], [0.93, 15.41, 46.11], [-0.05, 14.07, 43.74], [0.95, 15.42, 42.35], [-0.05, 14.07, 40.96], [-0.62, 15.65, 38.58], [-1.61, 14.3, 37.27], [-0.69, 15.63, 35.75]], "largest_force_eV_per_A": 0.028}, "notes_on_the_results": {"warnings": ["Alone, the slab of SrAs has states deep in its gap, as a face that isn't fully reconstructed does. Its bare levels, the dipole and the work may therefore be far from a real surface's.", "The Fermi level has reached r²SCAN's own conduction band, whose carriers hold it back, so the barriers are less sure. The edges are read just behind the relaxed atoms.", "The interface has rearranged, moving an atom of Pt in Pt₂B by 1.7 Å. The work includes that, and another search could end elsewhere."]}, "run_times": ["structure search with the learned potential PET-MAD and D3 (222 atoms): 278 s on 16 vCPUs (AMD EPYC).", "r²SCAN+rVV10 potentials and edges of a bulk crystal in our DFT code (12 atoms): 8 s on 16 vCPUs (AMD EPYC).", "HSE06 band edges of a bulk crystal in our DFT code (12 atoms): 22 s on 16 vCPUs (AMD EPYC).", "r²SCAN+rVV10 relaxation of a slab in our DFT code, 3 runs (96 to 222 atoms): 83 to 1,740 s each on 16 vCPUs (AMD EPYC, Intel Xeon).", "r²SCAN+rVV10 single point of a slab in our DFT code (222 atoms): 507 s on 60 vCPUs (AMD EPYC).", "r²SCAN+rVV10 single point of a slab in our DFT code, 2 runs (96 to 126 atoms): 130 to 195 s each on 16 vCPUs (AMD EPYC)."]}